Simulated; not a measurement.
{"reaction": "SiF4 + SiHCl3 → SiCl3SiF3 + HF", "what": "Silylation in the gas: the SiCl3 of SiHCl3 takes the place of F on Si, and that leaves with its H.", "about": "One reaction of two uncharged molecules in the gas. The first is a precursor for atomic layer or chemical vapour deposition, a fragment of one or the product of its earlier exchanges, and the other a co-reactant, etchant, by-product or radical that it may meet. Such reactions run where doses overlap, and are only analogues of those on a surface. The reaction was listed by rule, so the same pair may react faster in another way, and its molecules may never have been made. Each is taken as a monomer, though some, such as BH3 and many of Al's, dimerise. Formulas show which atoms are joined, and no multiple bonds.", "method": {"program": "PySCF 2.15.1, in Gaussian basis sets with density fitting. Elements beyond Kr have scalar-relativistic core potentials, and lighter ones no relativity.", "search": "The learned potential OrbMol-v2 searched each molecule's shapes, conformers and spins. It sought the path from random guesses with the bonds half made, and by drawing the free molecules together, and followed each saddle down on both sides. Isomers of one complex are taken to interconvert freely.", "structures": "The lowest few forms of each molecule and the lowest path's saddles were relaxed in ωB97X-D3(BJ), in def2-TZVP with def2-SVP on C and H. So were that path's intermediates, and the reactants' complex and the deepest one where the potential binds them by over 34 kJ/mol, in one whole spin. That functional also gave the harmonic vibrations (by finite differences), the dipoles, the Mayer bond orders and the Hirshfeld charges, whose free atoms are spherical, spin-restricted Hartree–Fock ones.", "energies": "Single points on those structures in def2-TZVPD, with no counterpoise correction. ωB97M-V is the main method, and each molecule has the spin that is lowest in it. Open shells are unrestricted, and so is a singlet saddle, pair's complex or molecule with a partly filled d shell, where ωB97X-D3(BJ) finds that lower. Those states were tested for stability only in that functional, from which the others start. The d⁰ molecules of Cr, Ru and Os were tested too, unless a doubt says otherwise, but are taken as open shells only where all four functionals prefer that by 8 kJ/mol or more, since exact exchange favours it. Other singlet molecules are restricted and untested. r²SCAN has no exact exchange, and usually puts barriers too low. Spin–orbit coupling is left out, but for the levels of free O, OH and halogen atoms, which are from separate first-order PBE0 runs in our DFT code.", "CCSD(T)": "On restricted Hartree–Fock orbitals with a frozen core, in def2-TZVPP, plus MP2's change on going to def2-QZVPP. It isn't extrapolated to a complete basis. Transition metals' outer s and p shells, and the d shells of Ga to Br and In to I, are correlated in these valence bases with no counterpoise correction, which overbinds their saddles and complexes (by up to 26 kJ/mol, or 39%, in a few tests in MP2).", "thermal_terms": "Ideal gases at 1 bar, of rigid rotors with unscaled harmonic vibrations, each in one conformer. The entropy of modes under about 100 cm⁻¹ is damped by Grimme's formula. All the methods share these terms.", "rates": "Transition-state theory from the free reactants over each saddle, with Eckart's tunnelling. That is in series with their meeting, as hard spheres 5 Å across, and with the products' parting, by detailed balance with such a meeting (or for a single product, with its falling apart at kT/h). They're forward rates, in the limit of high pressure, with any complex in a steady state. An error of 10 kJ/mol changes one eightfold at 300 °C. The shared entropies' error can be tenfold too, and isn't in the spread."}, "known_errors": ["Against measurements on small molecules, ωB97M-V missed three of our five marks. Its reaction enthalpies are off by 7 kJ/mol on average (8%) in 27 cases with no transition metal, which passed, and by 20 (24%) in 14 with one, which missed. Its 16 rates of abstraction are off threefold on average, which passed. Its 12 other rates are off twentyfold, and their changes between like cases by 106%, which missed. The worst are its only two of transition metals: Ti(NMe2)4 with NH3 is ten million times too slow, for no known reason, and Fe(CO)4 with H2, which changes spin, 20,000 times too fast. Its 20 activation energies are off by 7 kJ/mol (42%), which missed. In that order CCSD(T), which lacks that Ti case, is off by 6%, 16%, elevenfold, eightfold and 21%. Four more cases have no calculated rate. Nearly all the rates are of silanes and germanes, and none is of Mo, W, Ru, Rh or Ir, nor of an exchange between centres, a silylation, an addition to an oxo or a transfer of O.", "In 47 random cases with a rate, most of them small, a separate search from other random starts gave one over ten times higher in 1 (2%), by 300,000 times, and over ten times lower in 2.", "DFT refines only the potential's lowest saddle for a stage, unless that fails. "], "molecules": {"SiF4": {"spin": "singlet", "reacting_bonds": ["Si–F 1.57 Å, order 1.20"], "charges_e": ["Si +0.69"], "dipole_D": 0.0, "symmetry_number": 12}, "SiHCl3": {"spin": "singlet", "reacting_bonds": ["H–Si 1.47 Å, order 0.94"], "dipole_D": 0.83, "symmetry_number": 3}, "SiCl3SiF3": {"spin": "singlet", "reacting_bonds": ["Si–Si 2.31 Å, order 0.90"], "charges_e": ["Si +0.49"], "dipole_D": 0.84, "symmetry_number": 3}, "HF": {"spin": "singlet", "reacting_bonds": ["H–F 0.93 Å, order 0.97"], "dipole_D": 1.9, "symmetry_number": 1}}, "reaction_enthalpy_at_298_K_kJ_mol": {"ωB97M-V": 169.4, "PW6B95-D3(BJ)": 162.2, "PBE0-D3(BJ)": 149.8, "r²SCAN-D4": 167.4, "CCSD(T)": 173.1, "range": "23.3 kJ/mol, 14% of their mean size", "signs": "agree"}, "of_which_zero_point_kJ_mol": -4.0, "reaction_entropy_at_298_K_J_mol_K": -3.4, "ωB97M-V_reaction_free_energy_at_1_bar_kJ_mol": {"100 °C": 171.5, "200 °C": 172.8, "300 °C": 174.0, "400 °C": 175.3}, "paths": [{"whole_spin": "singlet", "tries": 192, "path": "The lowest found. A lower one may exist.", "stages": [{"saddle_between": "the reactants' complex and the products' complex, by descents in DFT", "imaginary_mode_cm-1": "1112i", "enthalpy_over_the_free_reactants_at_298_K_kJ_mol": {"ωB97M-V": 310.2, "PW6B95-D3(BJ)": 302.6, "PBE0-D3(BJ)": 287.2, "r²SCAN-D4": 286.4, "CCSD(T)": 330.7, "range": "44.3 kJ/mol, 15% of their mean size", "signs": "agree"}, "of_which_zero_point_kJ_mol": -6.1, "entropy_at_298_K_J_mol_K": -149.1, "parting": ["Si–F 1.86 Å, order 0.62", "H–Si 1.84 Å, order 0.32"], "forming": ["Si–Si 2.60 Å, order 0.57", "H–F 1.15 Å, order 0.43"], "other_bonds_between_the_two": ["Si–H 1.76 Å, order 0.21"], "charge_on_the_first_reactants_atoms_e": -0.14, "structure_Å": "F 0.00 0.00 0.00; Si -1.35 -0.84 0.21; F -3.11 -1.19 0.72; F -1.71 -1.20 -1.28; F -0.84 -2.01 1.13; Cl -3.73 2.03 1.99; Si -1.93 1.51 1.18; H -2.78 -0.11 0.96; Cl -1.58 2.69 -0.41; Cl -0.51 1.71 2.60"}]}], "rates": {"°C": [100, 200, 300, 400], "log10_rate_constant_cm3_per_molecule_and_s": {"ωB97M-V": [-57.3, -48.2, -42.2, -38.0], "PW6B95-D3(BJ)": [-56.3, -47.4, -41.5, -37.4], "PBE0-D3(BJ)": [-54.1, -45.7, -40.1, -36.2], "r²SCAN-D4": [-54.0, -45.6, -40.1, -36.1], "CCSD(T)": [-60.2, -50.5, -44.1, -39.6], "range": [6.2, 4.9, 4.0, 3.5]}, "ωB97M-V_log10_chance_per_collision": [-47.8, -38.7, -32.8, -28.6], "ωB97M-V_limited_at_300_°C_by": "a saddle", "ωB97M-V_tunnelling_factor_at_the_highest_saddle": [2.5, 1.7, 1.4, 1.3]}, "run_times": ["search over shapes, conformers and spins, with the learned potential OrbMol-v2, 4 runs (2 to 8 atoms): 12 to 18 s each on 4 vCPUs (AMD EPYC).", "ωB97X-D3(BJ) relaxations and vibrations, and single points in four functionals, in PySCF, 3 runs (5 to 8 atoms): 58 to 728 s each on 8 vCPUs (AMD EPYC, Intel Xeon).", "ωB97X-D3(BJ) relaxations and vibrations, and single points in four functionals, in PySCF (2 atoms): 10 s on 4 vCPUs (AMD EPYC).", "search for a reaction's path, with the learned potential OrbMol-v2, 2 runs (10 atoms): 176 to 413 s each on 16 vCPUs (AMD EPYC).", "ωB97X-D3(BJ) saddle search and vibrations, and single points in four functionals, in PySCF (10 atoms): 1,394 s on 16 vCPUs (AMD EPYC).", "CCSD(T) in a triple-zeta basis, and MP2 in that and a quadruple-zeta one, in PySCF, 2 runs (8 to 10 atoms): 771 to 2,396 s each on 16 vCPUs (AMD EPYC).", "CCSD(T) in a triple-zeta basis, and MP2 in that and a quadruple-zeta one, in PySCF (5 atoms): 86 s on 8 vCPUs (AMD EPYC).", "CCSD(T) in a triple-zeta basis, and MP2 in that and a quadruple-zeta one, in PySCF, 2 runs (2 to 5 atoms): 4 to 143 s each on 4 vCPUs (AMD EPYC)."]}